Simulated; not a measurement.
{"formula": "MnTh3N6", "space_group": "Cmc2_1", "property": "magnetic ground state among collinear orders", "method": {"name": "r²SCAN", "program": "dft", "known_error": "On metals of V to Ni other than oxides and halides in our tests, it told rightly whether a magnet has a net moment or is an antiferromagnet in 82 of 96, made strong magnets' net moments 14% too large on average, and gave moments to 13 of 22 that have no magnetic order. Its competing phases and elements may have used any of our builds. Put on one zero, their energies agreed within 0.13 meV per atom in nine of ten, but about one magnetic run in fifty ended in another state."}, "notes": ["The moments are spins alone, and a site's is that within a sphere whose radius is about 0.4 of its atom's shortest bond.", "A label such as N1 counts that element's sites, in the structure's order.", "The values with spin–orbit coupling rest on a further run, with no atom moved and the spins started along c. All the others leave it out.", "The polarisation is averaged over about 0.1 eV.", "r²SCAN can give a metal moments that are too large, or that the real one lacks, and can choose the wrong order."], "caution": "Some of these results are doubtful; see the notes after them.", "values": {"magnetic_order": "ferromagnetic", "kind_of_order_is_decided_in_this_method": true, "net_moment_μB_per_formula_unit": 1.0, "magnetisation_T": 0.076, "site_moments_μB": {"Mn": 0.9, "N1": -0.05, "N2": -0.04}, "spin_polarisation_at_fermi_level_percent": 100, "whole_band_gap_of_the_insulating_spin_eV": 1.75, "with_spin_orbit": {"sizes_of_spin_moments_μB": {"Mn": 0.91}, "net_spin_moment_μB_per_formula_unit": 1.01}, "without_it_on_the_same_k_points": {"sizes_of_spin_moments_μB": {"Mn": 0.9}, "net_spin_moment_μB_per_formula_unit": 1.0}, "list_of_orders": [{"order": "parallel spins", "energy_meV_per_magnetic_atom": 0}, {"order": "spins opposed in 1/4 of the Mn–Mn pairs at 5.36 Å and 1/4 at 5.59 Å", "energy_meV_per_magnetic_atom": 18.9}, {"order": "spins opposed in all of the Mn–Mn pairs at 5.36 Å and none at 5.59 Å", "energy_meV_per_magnetic_atom": 19.5}, {"order": "spins opposed in none of the Mn–Mn pairs at 5.36 Å and half at 5.59 Å", "energy_meV_per_magnetic_atom": 24}]}, "structure": {"cell": {"a": 9.292, "b": 11.839, "c": 5.612}, "sites": [["Mn", "4a", 0, 0.1931, 0], ["Th", "4a", 0, 0.3962, 0.4218], ["Th", "8b", 0.1998, 0.107, 0.4457], ["N", "4a", 0, 0.0579, 0.1137], ["N", "4a", 0, 0.2077, 0.6918], ["N", "8b", 0.1454, 0.256, 0.1437], ["N", "8b", 0.1596, 0.4932, 0.688]], "relaxed_in": "r²SCAN", "starting_structure": "a guess, made by putting other elements into a known structure and scaling its cell"}, "ground_state": {"method": "r²SCAN", "program": "dft", "energy_above_hull_meV_per_atom": 59}, "notes_on_the_results": {"notes": ["By their coarse meshes of k-points, the list's energies can be several meV off.", "This is the lowest state found from 14 collinear starts. The list's distances and energies, per Mn, are from rougher runs with fewer k-points, on the structure relaxed from parallel spins. With the two compared states relaxed and with the full k-points, the best other state (spins opposed in none of the pairs at 5.36 Å and 1/4 at 5.59 Å) lies 9.0 meV per Mn higher. The list leaves out further states, from +27 up.", "It is a half-metal, with its gap in the minority spin."]}}